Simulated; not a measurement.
{"formula": "BaLaInO4", "space_group": "P2_1/c", "property": "Bader charges", "method": {"name": "r²SCAN, with Bader's analysis of the density", "program": "our DFT code", "known_error": "In our tests on over 100 crystals, our DFT code's and VASP's mean charges of an element differed by 0.01 e in the median, and by about 0.3 e at most, in perchlorates, where our DFT code's match a calculation with all the electrons."}, "notes": ["A Bader charge is not an oxidation state: in a salt it's usually smaller, and in an alloy it also counts how the atoms share the space.", "Our own script averages the atoms' charges, and gives any maximum of the density on a bond between two like atoms of a non-metal or metalloid to those atoms.", "The remaining notes are on the crystal's structure and ground state.", "The gap in r²SCAN is typically 20 to 30% too narrow, by our tests."], "caution": "The crystal's structure or ground state is in some doubt; see the notes after the results.", "structure": {"cell": {"a": 9.178, "b": 6.134, "c": 8.33, "beta": 103.15}, "sites": [["Ba", "4e", 0.1443, 0.2494, 0.0277], ["La", "4e", 0.4506, 0.7482, 0.6094], ["In", "4e", 0.1657, 0.7463, 0.2931], ["O", "4e", 0.0116, 0.0122, 0.226], ["O", "4e", 0.1756, 0.6947, 0.0456], ["O", "4e", 0.3518, 0.0001, 0.8676], ["O", "4e", 0.3773, 0.5374, 0.8302]], "relaxed_in": "r²SCAN", "starting_structure": "a guess, made by putting other elements into another crystal's structure, and relaxing or resizing it with learned potentials"}, "values": {"mean_charges_e": {"Ba": 1.57, "La": 2.07, "In": 1.92, "O": -1.39}, "mean_basin_volumes_Å3": {"Ba": 24.6, "La": 19.1, "In": 11.3, "O": 14.8}}, "ground_state": {"method": "r²SCAN", "program": "our DFT code", "energy_above_hull_meV_per_atom": 0, "magnetic_order": "none"}, "notes_on_the_results": {"notes": ["The remaining notes are on the crystal's structure and ground state.", "Learned potentials relaxed some other structures of this formula and put them higher, and DFT didn't calculate them, so one may still be lower."]}, "run_times": {"this_property": ["Our DFT code, r²SCAN single point with Bader charges (28 atoms, 90 k-points): 19 s on 16 vCPUs (AMD EPYC)."]}}